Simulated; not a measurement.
{"property": "binding of a point defect to a dislocation", "host": "Ag", "host_structure": "fcc", "dislocation": "1/2⟨110⟩ edge dislocation", "burgers_vector": "1/2⟨110⟩, 2.87 Å long", "line": "⟨112⟩", "glide_plane": "{111}", "defect": "interstitial H", "series": ["Interstitials at the 1/2⟨110⟩ edge dislocation in Ag, by defect", "Interstitial H at the dislocations of Ag, by dislocation", "Interstitial H at the 1/2⟨110⟩ edge dislocation in fcc elements, by host"], "definition": "The defect's energy in the perfect crystal less that at its best place found at the core, each over the same cell without it, so that a positive value means attraction. The defect is defined by the atoms added and removed, and may take any shape.", "cell": "A periodic cell of 744 atoms, 9.9 Å long along the line, has two straight dislocations of opposite sign. Each lies 25 Å from the nearest other, and the cell was strained to cancel its mean normal stresses across the line, which leaves shear stresses of up to 0.5 GPa. Like dislocations repeat every 45 Å on a glide plane, which makes a split or spread core narrower than a lone one. One dislocation takes the defect.", "method": "Plane-wave PAW DFT in our DFT code, at 0 K, with no vibrations or spin–orbit coupling. Every run has a cutoff of 330 eV (the middle of its fade, and below the program's default for many elements), with our DFT code's larger frozen core for Ag, and Gaussian smearing of 0.25 eV. PBEsol relaxed the structures, at its own lattice. The values in r²SCAN and RPBE are single points on those, scaled to each one's own volume. Each supercell's energy follows our DFT code's search for lower electronic states, magnetic ones included. The reference is a perfect supercell of 288 atoms with the same length along the line. Forces are under 0.02 eV/Å, with the atoms over 11 Å across the line from the defect held, on a 1×1×2 k-mesh that is shifted by a quarter step. Half-shifted meshes of 2×2×6 and 3×3×6 in the two cells, run from the same moments with no new search, change PBEsol's binding by +0.01 eV, which is added to each method's value. They also decide between places within 0.08 eV.", "search": "At the core the learned potential PET-MAD made 72 relaxations, from unlike hollows and other places and from random leaps. DFT relaxed 4 structures: the lowest of those. The perfect crystal was searched likewise, with 2 in DFT.", "known_errors": "This kind of calculation narrowly missed its check against measurements. r²SCAN gave 9 of 13 bindings within a factor of 1.5 (median error 18%), while H in Al, N in Fe, O in Ta and Ag in Al were 36 to 70% too weak. Differences between like cases had 13 of 16 signs right, but a median error of 53%, where 50% was allowed. That covers only the hosts Al, Fe, Ni, Cu, Ag, Ta and W. In a test with embedded-atom potentials, this cell bound a vacancy 16% more strongly in Al and 26% more strongly in Cu than a cell over twice as wide. In 5 DFT repeats, a line at least half as long again changed the binding by 0.015 eV (3%) on average. In 11 random cases, a search twice as wide and from another seed changed none by over 0.03 eV (3%). On nine bindings in Al, Cu, Mo and W, eight of them in smaller cells, r²SCAN in VASP differed by 0.012 eV (2%) on average, and by at most 0.035 eV (9%). On 27 in Al, Nb and Ta it differed by 0.029 eV (4%) on average, and most for Fe, whose moments differed too: by 0.12 eV (14%) in Ta, and by 0.23 eV in Nb, where our DFT code found no binding. In 58 tests of r²SCAN, PBEsol and RPBE on small cells, these settings gave forces within 0.5% of those at 600 eV with the default cores.", "binding_energy_eV": {"PBEsol": 0.09, "r²SCAN": 0.1, "RPBE": 0.07}, "agreement": "All find attraction. They span 0.03 eV, or 35% of their mean size.", "by_place": {"about": "PBEsol's binding at each unlike place that it relaxed, on the relaxations' mesh, plus the finer meshes' change of the best place's binding. So the other rows can be 0.1 eV off.", "columns": ["x from the core's middle (Å)", "y", "the clean site's volume (% over the crystal's)", "nearest atoms", "binding (eV)"], "rows": [[4.6, 2.6, 4.3, "6 Ag at 1.98–2.17 Å", 0.09], [-3.0, 4.9, 2.9, "6 Ag at 2.01–2.13 Å", 0.06], [-1.4, 0.5, 1.3, "6 Ag at 2.01–2.23 Å", 0.03], [-9.2, 0.6, 1.3, "6 Ag at 1.96–2.29 Å", 0.01]]}, "structures_in_PBEsol": {"about": "Of the main states. Atoms are given in Å from the guest, with z along the line, and at the core y normal to {111}. The crystal's nearest neighbours are 2.87 Å apart. An interstitial's clean site is the six nearest atoms of the clean cell. A Löwdin charge depends on its basis, and suits only a comparison of the two places.", "clean_core": {"atoms_unlike_the_crystal's_by_common_neighbour_analysis_in_4.96_ang_of_line": {"hcp": 12, "other": 9}}, "at_the_core": {"ang_from_the_core's_middle": 5.3, "side": "away from the extra half-plane (stretched)", "clean_site's_Voronoi_volume_percent_over_the_crystal's": 4.3, "nearest_atoms": "6 Ag at 1.98–2.17 Å", "host_atoms_that_moved_over_0.3_bonds": 0, "Lowdin_charge_e": -0.32, "moment_added_to_the_cell_muB": 0.0, "atoms": ["H 0.00 0.00 0.00", "Ag 0.01 -1.11 -1.64", "Ag -0.04 1.21 1.61", "Ag 1.57 -1.08 0.84", "Ag 1.50 1.24 -0.94", "Ag -1.60 -1.10 0.94", "Ag -1.58 1.20 -0.90", "Ag -0.08 3.51 -0.18", "Ag -0.02 -1.09 3.39", "Ag 2.99 1.29 1.54", "Ag -0.04 1.20 -3.41", "Ag 0.88 -3.50 -0.39", "Ag -3.10 -1.09 -1.55", "Ag 3.10 -1.02 -1.71", "Ag -3.10 1.20 1.62", "Ag -1.85 -3.46 -0.53", "Ag -0.48 -3.48 2.02"]}, "in_the_perfect_crystal": {"nearest_atoms": "6 Ag at 2.06 Å", "host_atoms_that_moved_over_0.3_bonds": 0, "Lowdin_charge_e": -0.32, "moment_added_to_the_cell_muB": 0.0, "atoms": ["H 0.00 0.00 0.00", "Ag 0.00 1.19 1.68", "Ag 0.00 -1.19 -1.68", "Ag -1.46 1.19 -0.84", "Ag -1.46 -1.19 0.84", "Ag 1.46 1.19 -0.84", "Ag 1.46 -1.19 0.84", "Ag -2.88 -1.18 -1.66", "Ag 2.88 1.18 1.66", "Ag 0.00 3.53 0.00", "Ag 0.00 1.17 -3.33", "Ag 0.00 -1.18 3.33", "Ag 0.00 -3.53 0.00", "Ag -2.89 1.18 1.66", "Ag 2.89 -1.18 -1.66"]}}, "run_times": ["PBEsol relaxation of the host alone in the dipole's cell, with a search for lower electronic states, in our DFT code (744 atoms): 207 s on one H200.", "a search of a defect's sites and shapes, with the learned potential PET-MAD, 2 runs (288 to 744 atoms): 197 to 367 s each on 16 vCPUs (AMD EPYC, Intel Xeon).", "PBEsol relaxation of the defect in the dipole's cell, with a search for lower electronic states, in our DFT code, 4 runs (745 atoms): 201 to 205 s each on one H100.", "PBEsol single point of the host alone in the dipole's cell, on a finer mesh, in our DFT code (744 atoms): 96 s on one H200.", "PBEsol single point of the defect in the dipole's cell, on a finer mesh, in our DFT code, 3 runs (745 atoms): 199 to 201 s each on one H100.", "r²SCAN single point of the defect in the dipole's cell, with a search for lower electronic states, in our DFT code (745 atoms): 311 s on one H100.", "r²SCAN single point of the host alone in the dipole's cell, with a search for lower electronic states, in our DFT code (744 atoms): 300 s on one H100.", "RPBE single point of the defect in the dipole's cell, with a search for lower electronic states, in our DFT code (745 atoms): 192 s on one H100.", "RPBE single point of the host alone in the dipole's cell, with a search for lower electronic states, in our DFT code (744 atoms): 197 s on one H200.", "PBEsol relaxation of the host alone in the perfect supercell, with a search for lower electronic states, in our DFT code (288 atoms): 394 s on 32 vCPUs (AMD EPYC).", "PBEsol relaxation of the defect in the perfect supercell, with a search for lower electronic states, in our DFT code, 2 runs (289 atoms): 29 s each on one H100.", "PBEsol single point of the host alone in the perfect supercell, on a finer mesh, in our DFT code (288 atoms): 27 s on one H200.", "PBEsol single point of the defect in the perfect supercell, on a finer mesh, in our DFT code (289 atoms): 28 s on one H100.", "r²SCAN single point of the defect in the perfect supercell, with a search for lower electronic states, in our DFT code (289 atoms): 42 s on one H100.", "r²SCAN single point of the host alone in the perfect supercell, with a search for lower electronic states, in our DFT code (288 atoms): 821 s on 32 vCPUs (AMD EPYC).", "RPBE single point of the defect in the perfect supercell, with a search for lower electronic states, in our DFT code (289 atoms): 27 s on one H100.", "RPBE single point of the host alone in the perfect supercell, with a search for lower electronic states, in our DFT code (288 atoms): 510 s on 32 vCPUs (AMD EPYC)."]}